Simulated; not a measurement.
{"formula": "Ag2InGa2", "space_group": "P6_3/mmc", "property": "Bader charges", "method": {"name": "r²SCAN, with Bader's analysis of the density", "program": "our DFT code", "known_error": "In our tests on over 100 crystals, our DFT code's and VASP's mean charges of an element differed by 0.01 e in the median, and by about 0.3 e at most, in perchlorates, where our DFT code's match a calculation with all the electrons."}, "notes": ["A Bader charge is not an oxidation state: in a salt it's usually smaller, and in an alloy it also counts how the atoms share the space.", "Our own script averages the atoms' charges, and gives any maximum of the density on a bond between two like atoms of a non-metal or metalloid to those atoms.", "Electrons between the atoms, as in an electride, count as an atom's unless the density has a maximum there."], "structure": {"cell": {"a": 4.206, "c": 13.374}, "sites": [["Ag", "4f", "1/3", "2/3", 0.1425], ["In", "2b", 0, 0, 0.25], ["Ga", "4f", "1/3", "2/3", 0.5546]], "relaxed_in": "r²SCAN", "starting_structure": "a guess, made by putting other elements into another crystal's structure, and relaxing or resizing it with learned potentials"}, "values": {"mean_charges_e": {"Ag": -0.47, "In": 0.52, "Ga": 0.21}, "mean_basin_volumes_Å3": {"Ag": 21.3, "In": 21.5, "Ga": 19.2}}, "ground_state": {"method": "r²SCAN", "program": "our DFT code", "energy_above_hull_meV_per_atom": 79, "magnetic_order": "none"}, "run_times": {"this_property": ["Our DFT code, r²SCAN single point with Bader charges (10 atoms, 576 k-points): 41 s on 4 vCPUs (Intel Xeon)."]}}